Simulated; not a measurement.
{"material": "amorphous Si₆₀Al₄₀ oxide", "family": "silicate, aluminate and oxynitride glasses", "design": {"Al": 40, "Mg": 0, "Sr": 0, "La": 0, "Y": 0, "Sc": 0, "Ta": 0, "Ti": 0, "nitrogen": 0}, "nominal_atomic_percent": {"Si": 21.43, "Al": 14.29, "O": 64.29}, "method": "One small cell of this glass, which a learned potential quenched from the melt. r²SCAN in the DFT code relaxed the atoms without spin, in a cell whose volume the potential had set, and HSE06 was run on the result. A gap lies between a cell's highest filled and lowest empty levels at Γ, so tail and defect states count. The formation energy is from the elements' crystals and O₂ and N₂ molecules, with no correction. The quench is many orders of magnitude faster than any real melt's, and the glass has no hydrogen or pores, so a deposited film may be denser or lighter. This composition may crystallise or unmix when it is really melted.", "check_against_measurements": "None of these values has been checked against measurements.", "atoms_in_the_cell": {"Al": 12, "O": 52, "Si": 17}, "shows_crystalline_order": false, "formation_energy_ev_per_atom": -2.942, "r2scan_gap_ev": 4.817, "hse06_gap_ev": 5.944, "relaxation": {"converged": true, "steps": 5, "energy_change_ev": -0.061, "largest_force_left_ev_per_angstrom": 0.047}, "structure_from_the_learned_potential": {"cubic_cell_side_angstrom": 10.427, "positions_angstrom": {"Al": [[9.69, 7.816, 5.686], [3.219, 2.484, 1.124], [0.708, 7.23, 2.684], [6.667, 7.231, 7.368], [9.892, 8.426, 0.018], [7.285, 7.713, 0.02], [3.573, 3.127, 9.002], [10.213, 5.744, 0.127], [7.997, 0.442, 4.507], [8.474, 0.495, 0.934], [5.127, 5.781, 9.784], [3.082, 3.279, 5.959]], "O": [[7.058, 4.437, 7.174], [2.245, 1.84, 5.39], [6.824, 0.523, 5.803], [5.974, 7.532, 1.152], [5.759, 4.7, 0.536], [0.58, 6.691, 6.079], [3.106, 2.286, 7.585], [4.893, 10.16, 0.315], [10.134, 8.512, 1.854], [4.716, 3.794, 5.889], [6.655, 8.901, 7.417], [6.442, 6.835, 9.11], [6.593, 3.256, 2.753], [2.366, 7.163, 3.017], [0.332, 5.707, 1.858], [9.097, 3.934, 2.595], [2.727, 10.126, 7.05], [2.679, 0.88, 1.236], [7.02, 1.318, 0.486], [8.232, 9.261, 0.158], [4.974, 7.843, 3.776], [10.203, 4.092, 10.149], [9.932, 7.471, 3.93], [0.076, 9.458, 9.192], [2.644, 8.872, 0.092], [1.052, 3.174, 1.916], [0.686, 4.672, 4.227], [8.378, 10.252, 2.694], [2.01, 4.517, 6.444], [7.564, 7.709, 3.088], [4.043, 3.572, 2.156], [2.123, 2.983, 10.14], [8.848, 9.3, 4.819], [5.739, 5.625, 2.95], [9.711, 4.507, 6.491], [9.948, 1.493, 0.48], [3.463, 9.43, 2.62], [4.681, 4.463, 8.461], [4.561, 2.205, 10.137], [8.427, 2.083, 4.289], [2.751, 8.419, 5.208], [2.399, 7.785, 7.985], [0.369, 9.072, 6.648], [8.653, 0.137, 7.603], [7.803, 4.672, 4.692], [8.232, 6.74, 6.438], [0.892, 7.071, 10.068], [5.394, 6.298, 6.67], [8.869, 6.862, 10.404], [6.139, 0.794, 8.483], [3.529, 6.433, 9.93], [0.649, 1.112, 7.544]], "Si": [[2.123, 1.165, 6.851], [7.019, 0.016, 7.313], [3.39, 8.207, 3.695], [7.933, 3.44, 3.621], [5.433, 4.729, 6.96], [0.213, 4.305, 2.749], [10.191, 10.199, 7.827], [8.889, 8.674, 3.182], [2.426, 7.539, 9.605], [3.436, 9.913, 1.063], [5.509, 4.273, 2.068], [0.675, 5.116, 5.831], [6.053, 7.19, 2.74], [0.496, 2.796, 0.359], [8.217, 5.047, 6.196], [5.714, 0.988, 10.061], [2.083, 8.67, 6.673]]}}, "structure_relaxed_by_dft": {"cubic_cell_side_angstrom": 10.427, "positions_angstrom": {"Al": [[9.688, 7.821, 5.686], [3.224, 2.467, 1.158], [0.712, 7.234, 2.677], [6.641, 7.23, 7.354], [9.888, 8.431, 0.015], [7.278, 7.721, 0.014], [3.588, 3.107, 9.018], [10.216, 5.746, 0.109], [7.984, 0.449, 4.522], [8.477, 0.498, 0.934], [5.136, 5.783, 9.783], [3.089, 3.272, 5.954]], "O": [[7.043, 4.447, 7.168], [2.241, 1.845, 5.382], [6.814, 0.544, 5.821], [5.963, 7.512, 1.147], [5.731, 4.689, 0.539], [0.565, 6.68, 6.08], [3.098, 2.291, 7.591], [4.911, 10.171, 0.347], [10.133, 8.512, 1.845], [4.72, 3.787, 5.867], [6.687, 8.902, 7.44], [6.446, 6.831, 9.103], [6.576, 3.243, 2.741], [2.374, 7.154, 3.012], [0.311, 5.709, 1.851], [9.076, 3.929, 2.58], [2.741, 10.138, 7.037], [2.671, 0.869, 1.246], [7.027, 1.331, 0.513], [8.237, 9.272, 0.145], [4.983, 7.833, 3.78], [10.224, 4.09, 10.12], [9.944, 7.496, 3.933], [0.089, 9.473, 9.197], [2.673, 8.869, 0.098], [1.044, 3.181, 1.92], [0.67, 4.672, 4.22], [8.378, 10.258, 2.7], [2.001, 4.509, 6.432], [7.572, 7.706, 3.071], [4.034, 3.562, 2.194], [2.138, 2.966, 10.16], [8.812, 9.293, 4.833], [5.735, 5.618, 2.955], [9.699, 4.49, 6.482], [9.961, 1.502, 0.475], [3.476, 9.422, 2.629], [4.672, 4.458, 8.456], [4.563, 2.198, 10.167], [8.417, 2.086, 4.28], [2.754, 8.413, 5.205], [2.413, 7.797, 7.978], [0.383, 9.081, 6.64], [8.665, 0.139, 7.603], [7.79, 4.668, 4.684], [8.219, 6.728, 6.426], [0.908, 7.078, 10.071], [5.356, 6.303, 6.662], [8.877, 6.873, 10.376], [6.154, 0.789, 8.504], [3.534, 6.432, 9.924], [0.654, 1.124, 7.534]], "Si": [[2.126, 1.176, 6.843], [7.027, 0.024, 7.326], [3.402, 8.194, 3.692], [7.915, 3.439, 3.612], [5.416, 4.727, 6.948], [0.192, 4.309, 2.741], [10.206, 10.212, 7.831], [8.89, 8.677, 3.188], [2.442, 7.549, 9.603], [3.453, 9.913, 1.079], [5.494, 4.272, 2.074], [0.66, 5.1, 5.83], [6.058, 7.182, 2.734], [0.5, 2.8, 0.362], [8.208, 5.034, 6.191], [5.73, 0.991, 10.081], [2.102, 8.685, 6.667]]}}, "run_times": ["a learned potential's quench at 7 K/ps in LAMMPS, 4 melts to a run, 4 runs (398 to 403 atoms): 3,095 to 5,134 s each on 4 vCPUs (AMD EPYC).", "a learned potential's quench of 6 small cells in LAMMPS (81 atoms): 292 s on 4 vCPUs (AMD EPYC).", "r²SCAN relaxation, 6 runs (81 to 84 atoms): 27 to 117 s each on 16 vCPUs (Intel Xeon).", "r²SCAN single point, 6 runs (81 to 84 atoms): 7 to 15 s each on 16 vCPUs (AMD EPYC, Intel Xeon).", "HSE06 single point, 6 runs (81 to 84 atoms): 15 to 70 s each on 16 vCPUs (AMD EPYC, Intel Xeon)."]}